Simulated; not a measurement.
{"material": "I4/mmm MoSi₂(001) on F-43m BAs(100)", "family": "metals on semiconductors and insulators", "design": {"substrate": "BAs", "film": "MoSi2", "fit": 1}, "method": "One abrupt interface between two stoichiometric slabs in vacuum, at 0 K, with the film strained to the substrate. Indices are on the axes of each space group's standard setting. Each crystal was relaxed beforehand in r²SCAN+rVV10 in VASP. The learned potential PET-MAD ranked its faces and endings, and with D3 chose the arrangement, and but for magnetic metals and some other magnets set the film's thinning and inner displacements and each slab's far face, which DFT holds as they are. r²SCAN+rVV10 in our DFT code (PAW, 480 eV, dipole correction) relaxed up to 6 Å on each side of the interface, and the same atoms of each slab alone, for up to three pairs of endings. The values are those of the pair whose joined cell has the lowest energy in that DFT, once their unlike far faces are allowed for. The joined cells have the same atoms, and what one far face costs more than another is taken from single points of the same method, on slabs as wide as one repeat of the ending, which have those far faces, as the potential relaxed them, under the same top. Band edges are those of the unstrained bulk crystals in HSE06, plus any spin–orbit shift, lined up by the atoms' potentials in each slab's middle, and followed to the interface along any field there. The spin–orbit shifts of BAs are from r²SCAN in VASP. A bare slab's levels follow its field only until a band edge reaches the Fermi level, but the dipole follows it all the way, as the joined cell's levels do.", "check_against_measurements": {"summary": "The barriers were compared with published measurements on 249 pairs, whatever face was measured and with a pair's two barriers related by its measured gap, and were 0.45 eV off for electrons and 0.53 for holes (root mean square), with the largest misses on wide gaps. Their differences between two substrates under one metal beat predicting none, though for electrons only narrowly without the gaps of over 5 eV, but those between two metals on one substrate didn't: they were 0.44 eV off against 0.38, though 70% of those measured at 0.2 eV or more had the right sign. The works were compared with those of 62 pairs, mostly from liquid drops on ceramics or glass and then raised by 28% (the median by which the solid metals' calculated surface energies exceed their liquids' measured surface tensions), and were 0.76 J/m² too high on average, most of all on nitrides, SiC and diamond, and their differences were worse than predicting none (1.04 against 0.54 J/m²). The dipole is unchecked. Where two metals' barriers were calculated to differ by 0.65 eV or more, the measured difference was typically a third of that, so a ranking of metals is the calculation's, and may not hold in real contacts. The 25 electron barriers that were calculated at 0.6 eV or less, with 1.5 eV or more for holes, were 0.5 eV too low on average. About a fifth of the library was added after this comparison: most of its magnets, ordered alloys and semimetals, every crystal of over 24 atoms, and those with Pr, Nd or a noble gas. Eleven electron barriers with those metals, seven of them Cr's, were then 0.77 eV off, or 0.43 without Cr on BN, which was 2.2 eV too low. Three more were stopped unfinished.", "properties": {"electron barrier": {"bar": "missed, with an error in a change of substrate of 0.63 eV, against a bar of 0.40 and 1.31 for predicting no change", "least_change_taken_as_resolved": "0.65 eV"}, "hole barrier": {"bar": "missed, with an error in a change of substrate of 0.80 eV, against a bar of 0.40 and 1.71 for predicting no change", "least_change_taken_as_resolved": "0.8 eV"}}, "failed": {"a barrier's change between two metals on one substrate": "an error of 0.44 eV, against a bar of 0.40 and 0.38 for predicting no change", "work of separation": "an error in a change of 1.04 J/m², against a bar of 0.45 and 0.54 for predicting no change"}}, "known_limit": "Against measurements of liquid metals on crystals with a gap, this method's works of separation did worse than predicting no change. They are those of ideal, clean faces, and can be many times the measured ones, above all on diamond, SiC and nitrides. Our DFT code often warns that a k-mesh, which is shifted off Γ, lacks the crystal's symmetry. For 107 bulk crystals with that warning, the HSE06 gaps were within 0.1 eV of VASP's. Its effect on the slabs is untested.", "warnings": ["Nothing tests how far the two crystals would react in time, or whether this interface could be grown. Other faces, endings or oxygen contents can give very different values."], "caution": "Some of these results are doubtful; see the notes after them.", "substrate": {"formula": "BAs", "space_group": "F-43m", "lattice_lengths_A": [4.78, 4.78, 4.78], "face": "(100)", "cells_in_the_ending": 4, "outer_planes_before_relaxing": "B₂, As₄ at 1.2 Å, B₄ at 2.4 Å", "on_the_relaxed_bare_face": "each element's outermost atom lies at a depth of 0.0 Å for B and 0.6 Å for As", "hse06_gap_eV": 1.75, "r2scan_rvv10_gap_without_spin_orbit_coupling_eV": 1.34, "spin_orbit_coupling_included": true, "bare_ionisation_energy_eV": null, "bare_electron_affinity_eV": null}, "film": {"formula": "MoSi2", "space_group": "I4/mmm", "lattice_lengths_A": [3.198, 3.198, 7.817], "face": "(001)", "cells_in_the_ending": 1, "outer_planes_before_relaxing": "Si, Mo at 1.3 Å, Si at 2.6 Å", "on_the_relaxed_bare_face": "each element's outermost atom lies at a depth of 0.0 Å for Si and 1.2 Å for Mo", "note": "The lattice lengths are the unstrained crystal's, and the bare levels the strained film's.", "bare_work_function_eV": 4.57}, "fit": "9 cells of MoSi₂(001) on 8 of BAs(100), with [010] along [001], in 91.4 Å² and 241 atoms; the film is strained by −0.3% and −0.3% in the plane and +0.4% along its normal", "values": {"electron_barrier_eV": 1.37, "hole_barrier_eV": 0.38, "work_of_separation_J_per_m2": 1.94, "shortest_distance_across_A": 2.02, "interface_dipole_eV": -0.11}, "standard_errors": {}, "definitions": {"electron_barrier_eV": "The substrate's conduction edge less the Fermi level.", "hole_barrier_eV": "The Fermi level less the substrate's valence edge.", "work_of_separation_J_per_m2": "The energy to part the interface into two relaxed slabs, with the film still strained.", "shortest_distance_across_A": "The shortest distance between an atom of the substrate and one of the film.", "interface_dipole_eV": "How far joining raises the film's levels against the substrate's, from where a common vacuum level puts them."}, "search": ["the learned potential PET-MAD, with D3's dispersion, relaxed 32 placings of 2 pairs of endings, and has a work of separation of 1.97 J/m² for this one", "BAs(100) is made neutral by a partly filled outer plane, and ends, before relaxing and in 4 cells of its face, in B₂, As₄ at 1.2 Å, B₄ at 2.4 Å", "MoSi₂ ends, before relaxing and in one cell of its face, in Si, Mo at 1.3 Å, Si at 2.6 Å"], "other_endings": null, "bonding": "shortest distance across 2.02 Å (Si–B, the film's atom first); contacts within 1.17 times their covalent radii and 0.7 Å of both atoms' shortest: Si–B 4.4 per nm² at 2.02–2.07 Å, Si–As 6.6 per nm² at 2.38–2.66 Å, Mo–B 4.4 per nm² at 2.39–2.45 Å", "structure": {"cell_A": [[6.761, 6.761, 0.0], [-6.761, 6.761, 0.0], [0.0, 0.0, 48.0]], "symbols": "B B As As As As B B B B As As As As B B B B As As As As B B B B As As As As B B B B As As As As B B B B As As As As B B B B As As As As B B B B As As As As B B B B As As As As B B B B As As As As B B B B As As As As B B B B As As As As B B B B As As As As B B B B As As As As B B B B As As As As B B B B As As As As B B B B As As As As B B B B As As As As B B B B As As As As B B B B As As As As B B Si Mo Si Si Mo Si Si Mo Si Si Mo Si Si Mo Si Si Mo Si Si Mo Si Si Mo Si Si Mo Si Si Mo Si Si Mo Si Si Mo Si Si Mo Si Si Mo Si Si Mo Si Si Mo Si Si Mo Si Si Mo Si Si Mo Si Si Mo Si Si Mo Si Si Mo Si Si Mo Si Si Mo Si Si Mo Si Si Mo Si Si Mo Si", "substrate_atoms": 160, "positions_from_the_learned_potential_A": [[3.37, 3.38, 6.51], [-3.38, 6.76, 6.74], [-3.38, 8.5, 7.59], [3.38, 5.02, 7.59], [0.0, 8.82, 7.41], [0.0, 11.46, 7.41], [-1.57, 11.77, 8.74], [-1.57, 8.51, 8.74], [1.58, 5.01, 8.74], [1.58, 1.75, 8.74], [-1.71, 10.14, 9.98], [-1.65, 6.76, 9.87], [1.71, 3.38, 9.98], [-5.11, 6.76, 9.87], [-6.76, 6.76, 11.11], [0.0, 3.38, 11.14], [-3.38, 6.76, 11.07], [-3.38, 10.14, 11.16], [0.0, 5.07, 12.31], [0.0, 1.69, 12.31], [3.38, 5.07, 12.31], [-3.38, 8.45, 12.31], [1.69, 1.69, 13.5], [1.69, 5.07, 13.5], [-1.69, 8.45, 13.5], [5.07, 5.07, 13.5], [-5.07, 6.76, 14.7], [1.69, 3.38, 14.7], [-1.69, 6.76, 14.7], [-1.69, 10.14, 14.7], [3.38, 3.38, 15.89], [-3.38, 6.76, 15.89], [0.0, 3.38, 15.89], [0.0, 0.0, 15.89], [-3.38, 8.45, 17.09], [3.38, 5.07, 17.09], [0.0, 1.69, 17.09], [0.0, 5.07, 17.09], [5.07, 5.07, 18.28], [-1.69, 8.45, 18.28], [1.69, 5.07, 18.28], [1.69, 1.69, 18.28], [-1.69, 10.14, 19.48], [-1.69, 6.76, 19.48], [1.69, 3.38, 19.48], [-5.07, 6.76, 19.48], [0.0, 0.0, 20.68], [0.0, 3.38, 20.68], [-3.38, 6.76, 20.68], [3.38, 3.38, 20.68], [0.0, 5.07, 21.87], [-0.0, 1.69, 21.87], [3.38, 5.07, 21.87], [-3.38, 8.45, 21.87], [1.69, 1.69, 23.07], [1.69, 5.07, 23.07], [-1.69, 8.45, 23.07], [5.07, 5.07, 23.07], [-5.07, 6.76, 24.26], [1.69, 3.38, 24.26], [-1.69, 6.76, 24.26], [-1.69, 10.14, 24.26], [-3.38, 10.13, 25.42], [-3.38, 6.76, 25.49], [-0.02, 3.37, 25.44], [-6.75, 6.77, 25.44], [-3.38, 8.49, 26.67], [3.38, 5.06, 26.57], [0.0, 1.69, 26.66], [-0.03, 5.07, 26.58], [-1.65, 11.81, 27.66], [-1.7, 8.53, 27.87], [1.65, 5.05, 27.66], [1.69, 1.77, 27.87], [-1.61, 10.3, 29.03], [-1.68, 6.86, 29.05], [1.6, 3.54, 29.03], [-5.08, 6.86, 29.05], [3.38, 6.0, 29.9], [3.38, 4.22, 29.89], [3.37, 10.14, 6.51], [3.38, 6.76, 6.74], [3.38, 8.5, 7.59], [-3.38, 5.02, 7.59], [0.0, 2.06, 7.41], [0.0, 4.7, 7.41], [-1.57, 5.01, 8.74], [-1.57, 1.75, 8.74], [1.58, 11.77, 8.74], [1.58, 8.51, 8.74], [-1.71, 3.38, 9.98], [5.11, 6.76, 9.87], [1.71, 10.14, 9.98], [1.65, 6.76, 9.87], [0.0, 6.76, 11.11], [0.0, 10.14, 11.14], [3.38, 6.76, 11.07], [-3.38, 3.38, 11.16], [0.0, 11.83, 12.31], [0.0, 8.45, 12.31], [-3.38, 5.07, 12.31], [3.38, 8.45, 12.31], [1.69, 8.45, 13.5], [1.69, 11.83, 13.5], [5.07, 8.45, 13.5], [-1.69, 5.07, 13.5], [1.69, 6.76, 14.7], [1.69, 10.14, 14.7], [5.07, 6.76, 14.7], [-1.69, 3.38, 14.7], [-3.38, 3.38, 15.89], [3.38, 6.76, 15.89], [0.0, 10.14, 15.89], [0.0, 6.76, 15.89], [3.38, 8.45, 17.09], [-3.38, 5.07, 17.09], [0.0, 8.45, 17.09], [0.0, 11.83, 17.09], [-1.69, 5.07, 18.28], [5.07, 8.45, 18.28], [1.69, 11.83, 18.28], [1.69, 8.45, 18.28], [-1.69, 3.38, 19.48], [5.07, 6.76, 19.48], [1.69, 10.14, 19.48], [1.69, 6.76, 19.48], [0.0, 6.76, 20.68], [0.0, 10.14, 20.68], [3.38, 6.76, 20.68], [3.38, 10.14, 20.68], [0.0, 11.83, 21.87], [0.0, 8.45, 21.87], [-3.38, 5.07, 21.87], [3.38, 8.45, 21.87], [1.69, 8.45, 23.07], [1.69, 11.83, 23.07], [5.07, 8.45, 23.07], [-1.69, 5.07, 23.07], [1.69, 6.76, 24.26], [1.69, 10.14, 24.26], [5.07, 6.76, 24.26], [-1.69, 3.38, 24.26], [3.38, 10.13, 25.5], [3.38, 6.76, 25.43], [0.02, 10.13, 25.44], [-0.02, 6.77, 25.44], [3.38, 8.4, 26.69], [-3.38, 5.08, 26.74], [-0.01, 8.46, 26.66], [0.03, 11.83, 26.58], [-1.62, 5.08, 27.9], [5.09, 8.38, 27.89], [1.61, 11.84, 27.9], [1.67, 8.38, 27.89], [-1.68, 3.32, 29.06], [5.14, 6.57, 29.0], [1.67, 10.08, 29.05], [1.61, 6.57, 29.0], [-3.38, 6.83, 30.14], [3.38, 10.14, 30.16], [-3.38, 9.68, 41.49], [1.12, 2.92, 40.25], [-3.38, 9.68, 38.99], [-1.13, 9.68, 37.69], [-3.39, 9.68, 36.41], [1.12, 2.92, 35.12], [-3.38, 9.68, 33.81], [1.11, 2.9, 32.58], [-3.39, 9.58, 31.33], [-1.13, 11.93, 41.49], [3.37, 5.17, 40.25], [-1.13, 11.93, 38.99], [1.12, 11.93, 37.69], [-1.13, 11.93, 36.41], [3.37, 5.17, 35.12], [-1.16, 11.93, 33.78], [3.37, 5.16, 32.34], [-0.99, 12.06, 31.18], [-5.64, 7.43, 41.49], [5.63, 7.43, 40.25], [-5.64, 7.43, 38.99], [-3.39, 7.43, 37.69], [-5.64, 7.43, 36.41], [5.63, 7.42, 35.12], [-5.63, 7.44, 33.84], [5.63, 7.47, 32.61], [-5.72, 7.33, 31.3], [-1.13, 7.43, 41.49], [-3.39, 7.43, 40.25], [-1.13, 7.43, 38.99], [1.12, 7.43, 37.69], [-1.13, 7.43, 36.41], [-3.39, 7.42, 35.13], [-1.14, 7.44, 33.84], [-3.39, 7.41, 32.48], [-1.05, 7.33, 31.3], [1.12, 9.68, 41.49], [-1.13, 9.68, 40.25], [1.12, 9.68, 38.99], [3.37, 9.68, 37.69], [1.12, 9.68, 36.41], [-1.13, 9.68, 35.11], [1.13, 9.68, 33.86], [-1.12, 9.66, 32.57], [1.09, 9.73, 31.32], [-3.38, 5.17, 41.49], [1.12, 11.93, 40.25], [-3.38, 5.17, 38.99], [-1.13, 5.17, 37.69], [-3.39, 5.17, 36.41], [1.11, 11.94, 35.13], [-3.38, 5.17, 33.82], [1.1, 11.92, 32.61], [-3.38, 5.13, 31.26], [1.12, 5.17, 41.49], [-1.13, 5.17, 40.25], [1.12, 5.17, 38.99], [3.37, 5.17, 37.69], [1.12, 5.17, 36.41], [-1.12, 5.18, 35.13], [1.15, 5.17, 33.78], [-1.11, 5.16, 32.61], [0.98, 5.28, 31.18], [3.38, 7.43, 41.49], [1.12, 7.43, 40.25], [3.38, 7.43, 38.99], [5.63, 7.43, 37.69], [3.37, 7.43, 36.41], [1.12, 7.42, 35.12], [3.38, 7.42, 33.82], [1.12, 7.47, 32.61], [3.38, 7.48, 31.31], [-1.13, 2.92, 41.49], [3.37, 9.68, 40.25], [-1.13, 2.92, 38.99], [1.12, 2.92, 37.69], [-1.13, 2.92, 36.41], [3.37, 9.68, 35.14], [-1.14, 2.92, 33.86], [3.37, 9.68, 32.5], [-1.1, 2.97, 31.32]], "relaxed_positions_A": [[3.37, 3.38, 6.51], [-3.38, 6.76, 6.74], [-3.38, 8.5, 7.59], [3.38, 5.02, 7.59], [0.0, 8.82, 7.41], [0.0, 11.46, 7.41], [-1.57, 11.77, 8.74], [-1.57, 8.51, 8.74], [1.58, 5.01, 8.74], [1.58, 1.75, 8.74], [-1.71, 10.14, 9.98], [-1.65, 6.76, 9.87], [1.71, 3.38, 9.98], [-5.11, 6.76, 9.87], [-6.76, 6.76, 11.11], [0.0, 3.38, 11.14], [-3.38, 6.76, 11.07], [-3.38, 10.14, 11.16], [0.0, 5.07, 12.31], [0.0, 1.69, 12.31], [3.38, 5.07, 12.31], [-3.38, 8.45, 12.31], [1.69, 1.69, 13.5], [1.69, 5.07, 13.5], [-1.69, 8.45, 13.5], [5.07, 5.07, 13.5], [-5.07, 6.76, 14.7], [1.69, 3.38, 14.7], [-1.69, 6.76, 14.7], [-1.69, 10.14, 14.7], [3.38, 3.38, 15.89], [-3.38, 6.76, 15.89], [0.0, 3.38, 15.89], [0.0, 0.0, 15.89], [-3.38, 8.45, 17.09], [3.38, 5.07, 17.09], [0.0, 1.69, 17.09], [0.0, 5.07, 17.09], [5.07, 5.07, 18.28], [-1.69, 8.45, 18.28], [1.69, 5.07, 18.28], [1.69, 1.69, 18.28], [-1.69, 10.14, 19.48], [-1.69, 6.76, 19.48], [1.69, 3.38, 19.48], [-5.07, 6.76, 19.48], [0.0, 0.0, 20.68], [0.0, 3.38, 20.68], [-3.38, 6.76, 20.68], [3.38, 3.38, 20.68], [0.0, 5.07, 21.87], [0.0, 1.69, 21.87], [3.38, 5.07, 21.87], [-3.38, 8.45, 21.87], [1.69, 1.69, 23.07], [1.69, 5.07, 23.07], [-1.69, 8.45, 23.07], [5.07, 5.07, 23.07], [-5.07, 6.76, 24.26], [1.69, 3.38, 24.26], [-1.69, 6.76, 24.26], [-1.69, 10.14, 24.26], [-3.38, 10.14, 25.43], [-3.38, 6.77, 25.49], [-0.02, 3.37, 25.44], [-6.75, 6.78, 25.44], [-3.38, 8.49, 26.67], [3.38, 5.06, 26.59], [0.0, 1.7, 26.66], [-0.02, 5.07, 26.58], [-1.65, 11.82, 27.69], [-1.69, 8.53, 27.87], [1.65, 5.06, 27.69], [1.69, 1.77, 27.87], [-1.61, 10.28, 29.05], [-1.66, 6.84, 29.05], [1.61, 3.52, 29.05], [-5.1, 6.84, 29.05], [3.38, 6.01, 29.95], [3.38, 4.21, 29.95], [3.37, 10.14, 6.51], [3.38, 6.76, 6.74], [3.38, 8.5, 7.59], [-3.38, 5.02, 7.59], [0.0, 2.06, 7.41], [0.0, 4.7, 7.41], [-1.57, 5.01, 8.74], [-1.57, 1.75, 8.74], [1.58, 11.77, 8.74], [1.58, 8.51, 8.74], [-1.71, 3.38, 9.98], [5.11, 6.76, 9.87], [1.71, 10.14, 9.98], [1.65, 6.76, 9.87], [0.0, 6.76, 11.11], [0.0, 10.14, 11.14], [3.38, 6.76, 11.07], [-3.38, 3.38, 11.16], [0.0, 11.83, 12.31], [0.0, 8.45, 12.31], [-3.38, 5.07, 12.31], [3.38, 8.45, 12.31], [1.69, 8.45, 13.5], [1.69, 11.83, 13.5], [5.07, 8.45, 13.5], [-1.69, 5.07, 13.5], [1.69, 6.76, 14.7], [1.69, 10.14, 14.7], [5.07, 6.76, 14.7], [-1.69, 3.38, 14.7], [-3.38, 3.38, 15.89], [3.38, 6.76, 15.89], [0.0, 10.14, 15.89], [0.0, 6.76, 15.89], [3.38, 8.45, 17.09], [-3.38, 5.07, 17.09], [0.0, 8.45, 17.09], [0.0, 11.83, 17.09], [-1.69, 5.07, 18.28], [5.07, 8.45, 18.28], [1.69, 11.83, 18.28], [1.69, 8.45, 18.28], [-1.69, 3.38, 19.48], [5.07, 6.76, 19.48], [1.69, 10.14, 19.48], [1.69, 6.76, 19.48], [0.0, 6.76, 20.68], [0.0, 10.14, 20.68], [3.38, 6.76, 20.68], [3.38, 10.14, 20.68], [0.0, 11.83, 21.87], [0.0, 8.45, 21.87], [-3.38, 5.07, 21.87], [3.38, 8.45, 21.87], [1.69, 8.45, 23.07], [1.69, 11.83, 23.07], [5.07, 8.45, 23.07], [-1.69, 5.07, 23.07], [1.69, 6.76, 24.26], [1.69, 10.14, 24.26], [5.07, 6.76, 24.26], [-1.69, 3.38, 24.26], [3.38, 10.13, 25.5], [3.38, 6.76, 25.44], [0.02, 10.13, 25.44], [-0.01, 6.78, 25.44], [3.38, 8.41, 26.7], [-3.38, 5.08, 26.74], [-0.0, 8.46, 26.66], [0.02, 11.83, 26.58], [-1.61, 5.08, 27.89], [5.1, 8.39, 27.9], [1.61, 11.84, 27.89], [1.66, 8.39, 27.9], [-1.65, 3.34, 29.07], [5.15, 6.6, 29.03], [1.65, 10.09, 29.07], [1.62, 6.59, 29.03], [-3.38, 6.78, 30.12], [3.38, 10.16, 30.13], [-3.38, 9.66, 41.59], [1.13, 2.9, 40.35], [-3.38, 9.66, 39.09], [-1.13, 9.67, 37.78], [-3.38, 9.67, 36.51], [1.12, 2.91, 35.21], [-3.38, 9.66, 33.88], [1.13, 2.87, 32.67], [-3.38, 9.57, 31.41], [-1.12, 11.92, 41.59], [3.38, 5.16, 40.35], [-1.12, 11.92, 39.09], [1.13, 11.92, 37.78], [-1.13, 11.92, 36.51], [3.38, 5.16, 35.24], [-1.16, 11.91, 33.84], [3.38, 5.16, 32.2], [-0.92, 12.02, 31.22], [-5.63, 7.41, 41.59], [5.63, 7.41, 40.35], [-5.63, 7.41, 39.09], [-3.38, 7.41, 37.78], [-5.63, 7.41, 36.51], [5.64, 7.41, 35.21], [-5.62, 7.43, 33.9], [5.63, 7.46, 32.68], [-5.73, 7.28, 31.33], [-1.12, 7.41, 41.59], [-3.38, 7.41, 40.35], [-1.12, 7.41, 39.09], [1.13, 7.41, 37.78], [-1.13, 7.41, 36.51], [-3.38, 7.41, 35.23], [-1.14, 7.43, 33.9], [-3.38, 7.39, 32.45], [-1.03, 7.28, 31.33], [1.13, 9.66, 41.59], [-1.13, 9.66, 40.35], [1.13, 9.66, 39.09], [3.38, 9.67, 37.78], [1.13, 9.67, 36.51], [-1.12, 9.67, 35.21], [1.14, 9.67, 33.92], [-1.13, 9.63, 32.67], [1.06, 9.75, 31.35], [-3.38, 5.16, 41.59], [1.13, 11.92, 40.35], [-3.38, 5.16, 39.09], [-1.13, 5.16, 37.78], [-3.38, 5.16, 36.51], [1.11, 11.92, 35.22], [-3.38, 5.16, 33.88], [1.12, 11.91, 32.66], [-3.38, 5.12, 31.29], [1.13, 5.16, 41.59], [-1.13, 5.16, 40.35], [1.13, 5.16, 39.09], [3.38, 5.16, 37.78], [1.13, 5.16, 36.51], [-1.11, 5.16, 35.22], [1.16, 5.15, 33.84], [-1.12, 5.15, 32.66], [0.92, 5.27, 31.22], [3.38, 7.41, 41.59], [1.13, 7.41, 40.35], [3.38, 7.41, 39.09], [5.63, 7.41, 37.78], [3.38, 7.41, 36.51], [1.12, 7.41, 35.21], [3.38, 7.42, 33.89], [1.13, 7.46, 32.68], [3.38, 7.48, 31.38], [-1.12, 2.9, 41.59], [3.38, 9.66, 40.35], [-1.12, 2.9, 39.09], [1.13, 2.9, 37.78], [-1.13, 2.91, 36.51], [3.38, 9.67, 35.23], [-1.14, 2.91, 33.92], [3.38, 9.66, 32.47], [-1.06, 2.99, 31.35]], "largest_force_eV_per_A": 0.029}, "notes_on_the_results": {"warnings": ["The slab of BAs carries a field, by which its levels are put 0.14 eV higher at the interface than in its middle. The values are less sure for that.", "Alone, the slab of BAs has states deep in its gap, as a face that isn't fully reconstructed does. Its bare levels, the dipole and the work may therefore be far from a real surface's, and so may the line-up where the crystals hardly bond.", "The comparison with measurements ranked the pairs of endings by their works of separation less the learned potential's costs of cutting their faces, and wasn't repeated with this ranking."], "why_null": "Values of other_endings, bare_ionisation_energy_eV and bare_electron_affinity_eV that aren't known to be sound are left out."}, "run_times": ["structure search with the learned potential PET-MAD and D3 (241 atoms): 648 s on 16 vCPUs (AMD EPYC).", "r²SCAN+rVV10 potentials and edges of a bulk crystal in our DFT code (2 atoms): 4 s on 16 vCPUs (AMD EPYC).", "HSE06 band edges of a bulk crystal in our DFT code (2 atoms): 8 s on 16 vCPUs (Intel Xeon).", "r²SCAN+rVV10 relaxation of a slab in our DFT code, 5 runs (81 to 241 atoms): 70 to 959 s each on 16 vCPUs (AMD EPYC, Intel Xeon).", "r²SCAN+rVV10 single point of a slab in our DFT code (241 atoms): 251 s on 60 vCPUs (AMD EPYC).", "r²SCAN+rVV10 single point of a slab in our DFT code, 4 runs (81 to 241 atoms): 54 to 657 s each on 16 vCPUs (AMD EPYC).", "r²SCAN+rVV10 single points of two or three slabs that differ in their far faces, for the ranking, in our DFT code (80 to 88 atoms): 333 s on 16 vCPUs (Intel Xeon).", "HSE06 band edges of BAs, at listed points and over the zone, in our DFT code (2 atoms): 9 s on 16 vCPUs (AMD EPYC)."]}